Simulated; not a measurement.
{"formula": "AgSbTe2", "space_group": "R-3m", "property": "plasma frequency and Fermi velocity", "method": {"name": "r²SCAN+rVV10", "program": "The DFT code and BoltzTraP2 26.3.1", "known_error": "In our tests on 28 metals, its plasma frequencies missed the measured ones by 13% in the median and were mostly too high, most of all in the magnets Fe and FeSn, at 1.7 and 2.6 times the measured."}, "notes": ["BoltzTraP2 interpolated the bands from 512 irreducible k-points. The sums over the Fermi surface are at 300 K, without spin–orbit coupling. The plasma frequency is Drude's, unscreened. All electrons are taken to have one mean free path λ, which isn't calculated. Correlations that make electrons heavier are left out.", "The remaining notes are on the crystal's structure and ground state.", "r²SCAN+rVV10 puts Cu's and Ag's filled d levels too high, so such a compound's gap is typically 0.6 to 1.1 eV too narrow, and can close."], "caution": "The crystal's structure or ground state is in some doubt; see the notes after the results.", "values": {"plasma_frequency_eV": 2.78, "rms_fermi_velocity_1e5_m_per_s": 5.63, "resistivity_times_mean_free_path_1e-16_ohm_m2": 38.1, "lowest_plasma_frequency_eV": 2.78, "highest_plasma_frequency_eV": 2.79, "resistivity_times_mean_free_path_along_best_axis_1e-16_ohm_m2": 38.0, "resistivity_times_mean_free_path_along_worst_axis_1e-16_ohm_m2": 38.3}, "structure": {"cell": {"a": 4.314, "c": 20.698}, "sites": [["Ag", "3a", 0, 0, 0], ["Sb", "3b", 0, 0, 0.5], ["Te", "6c", 0, 0, 0.2541]], "relaxed_in": "r²SCAN+rVV10", "starting_structure": "a guess, made by putting other elements into another crystal's structure, and relaxing or resizing it with learned potentials"}, "ground_state": {"method": "r²SCAN+rVV10", "program": "dft", "energy_above_hull_meV_per_atom": 11, "magnetic_order": "none"}, "notes_on_the_results": {"notes": ["The plasma frequency is 2.78 eV in the ab plane and 2.79 along c, with a root mean square of 2.78. On their own k-mesh, these sums have 0.26 states per eV and atom at the Fermi level.", "The resistivity times λ is 38.0 × 10⁻¹⁶ Ω m² in the ab plane and 38.3 along c, with a harmonic mean of 38.1.", "The remaining notes are on the crystal's structure and ground state.", "The crystal's relaxation moved far from the starting structure.", "The crystal's relaxation began in space group C2/c with 16 atoms in the primitive cell, and ended within 0.03 Å of the higher symmetry of space group R-3m."]}, "run_times": {"this_property": ["r²SCAN+rVV10 single point with band energies, 2 runs (4 atoms, 500 k-points): 10 s (bands at 98 k-points) and 12 s (bands at 213 k-points) on 4 vCPUs (Intel Xeon).", "r²SCAN+rVV10 single point with band energies, 3 runs (4 atoms, 500 k-points): from 6 s to 11 s (both of those: bands at 320 k-points) on 16 vCPUs (Intel Xeon), summing to 25 s.", "BoltzTraP2, band interpolation and Boltzmann transport, 3 runs (4 atoms, 2 bands): from 6 s (213 irreducible k-points) to 7 s (512 irreducible k-points) on 4 vCPUs (Intel Xeon), summing to 20 s.", "Together these used 9.5 vCPU-minutes."]}}